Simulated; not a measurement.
{"material": "Cmc2₁ MoP₂(010) on Pmc2₁ InGaN₂(100) [wurtzite (11-20)]", "family": "metals on semiconductors and insulators", "design": {"substrate": "InGaN2", "film": "MoP2", "fit": 1}, "method": "One abrupt interface between two stoichiometric slabs in vacuum, at 0 K, with the film strained to the substrate. Indices are on the axes of each space group's standard setting. Each crystal was relaxed beforehand in r²SCAN+rVV10 in VASP. The learned potential PET-MAD ranked its faces and endings, and with D3 chose the arrangement, and but for magnetic metals and some other magnets set the film's thinning and inner displacements and each slab's far face, which DFT holds as they are. r²SCAN+rVV10 in our DFT code (PAW, 480 eV, dipole correction) relaxed up to 6 Å on each side of the interface, and the same atoms of each slab alone, for up to three pairs of endings. The values are those of the pair with the highest work of separation less the cost of its two cuts, which is the potential's less what the bare slabs gain in DFT. Band edges are those of the unstrained bulk crystals in HSE06, plus any spin–orbit shift from r²SCAN in VASP, lined up by the atoms' potentials in each slab's middle, and followed to the interface along any field there.", "check_against_measurements": {"summary": "The barriers were compared with published measurements on 249 pairs, whatever face was measured and with a pair's two barriers related by its measured gap, and were 0.45 eV off for electrons and 0.53 for holes (root mean square), with the largest misses on wide gaps. Their differences between two substrates under one metal beat predicting none, though for electrons only narrowly without the gaps of over 5 eV, but those between two metals on one substrate didn't: they were 0.44 eV off against 0.38, though 70% of those measured at 0.2 eV or more had the right sign. The works were compared with those of 62 pairs, mostly from liquid drops on ceramics or glass and then raised by 28% (the median by which the solid metals' calculated surface energies exceed their liquids' measured surface tensions), and were 0.76 J/m² too high on average, most of all on nitrides, SiC and diamond, and their differences were worse than predicting none (1.04 against 0.54 J/m²). The dipole is unchecked. Where two metals' barriers were calculated to differ by 0.65 eV or more, the measured difference was typically a third of that, so a ranking of metals is the calculation's, and may not hold in real contacts. The 25 electron barriers that were calculated at 0.6 eV or less, with 1.5 eV or more for holes, were 0.5 eV too low on average. About a fifth of the library was added after this comparison: most of its magnets, ordered alloys and semimetals, every crystal of over 24 atoms, and those with Pr, Nd or a noble gas. Eleven electron barriers with those metals, seven of them Cr's, were then 0.77 eV off, or 0.43 without Cr on BN, which was 2.2 eV too low. Three more were stopped unfinished.", "properties": {"electron barrier": {"bar": "missed, with an error in a change of substrate of 0.63 eV, against a bar of 0.40 and 1.31 for predicting no change", "least_change_taken_as_resolved": "0.65 eV"}, "hole barrier": {"bar": "missed, with an error in a change of substrate of 0.80 eV, against a bar of 0.40 and 1.71 for predicting no change", "least_change_taken_as_resolved": "0.8 eV"}}, "failed": {"a barrier's change between two metals on one substrate": "an error of 0.44 eV, against a bar of 0.40 and 0.38 for predicting no change", "work of separation": "an error in a change of 1.04 J/m², against a bar of 0.45 and 0.54 for predicting no change"}}, "warnings": ["InGaN₂ is a small ordered cell, which stands for a crystal whose mixed atoms are usually disordered. Its gap and band edges may differ from a random one's by a few tenths of an eV.", "Nothing tests whether the two crystals would react, or whether this interface could be grown. Other faces, endings or oxygen contents can give very different values."], "caution": "Some of these results are doubtful; see the notes after them.", "substrate": {"formula": "InGaN2", "space_group": "Pmc2_1", "lattice_lengths_A": [3.341, 5.848, 5.45], "face": "(100)", "cells_in_the_ending": 1, "outer_planes_before_relaxing": "Ga₂N₂, In₂N₂ at 1.7 Å", "hse06_gap_eV": 1.59, "r2scan_rvv10_gap_without_spin_orbit_coupling_eV": 0.82, "spin_orbit_coupling_included": true, "bare_ionisation_energy_eV": 6.71, "bare_electron_affinity_eV": 5.12}, "film": {"formula": "MoP2", "space_group": "Cmc2_1", "lattice_lengths_A": [3.156, 11.183, 4.99], "face": "(010)", "cells_in_the_ending": 1, "outer_planes_before_relaxing": "P, MoP at 1.3 Å", "note": "The lattice lengths are the unstrained crystal's, and the bare levels the strained film's.", "bare_work_function_eV": 4.95}, "fit": "4 cells of MoP₂(010) on 2 of InGaN₂(100), with [10-1] along [010], in 63.7 Å² and 184 atoms; the film is strained by +4.9% and −3.5% in the plane and +0.1% along its normal", "values": {"electron_barrier_eV": -0.19, "hole_barrier_eV": 1.79, "work_of_separation_J_per_m2": 1.92, "shortest_distance_across_A": 1.66, "interface_dipole_eV": 0.02}, "standard_errors": {"work_of_separation_J_per_m2": 0.04, "electron_barrier_eV": 0.23, "hole_barrier_eV": 0.23, "interface_dipole_eV": 0.52, "shortest_distance_across_A": 0.03}, "definitions": {"electron_barrier_eV": "The substrate's conduction edge less the Fermi level.", "hole_barrier_eV": "The Fermi level less the substrate's valence edge.", "work_of_separation_J_per_m2": "The energy to part the interface into two relaxed slabs, with the film still strained.", "shortest_distance_across_A": "The shortest distance between an atom of the substrate and one of the film.", "interface_dipole_eV": "How far joining raises the film's levels against the substrate's, from where a common vacuum level puts them.", "standard_errors": "Rough allowances for tied endings, a field in a slab, charge in r²SCAN's bands or a semimetal's gap on the k-mesh. They aren't statistical, and leave out the method's own error."}, "search": ["the learned potential PET-MAD, with D3's dispersion, relaxed 32 placings of 2 pairs of endings, and has a work of separation of 1.96 J/m² for this one", "InGaN₂ ends, before relaxing and in one cell of its face, in Ga₂N₂, In₂N₂ at 1.7 Å", "MoP₂ ends, before relaxing and in one cell of its face, in P, MoP at 1.3 Å", "InGaN₂'s indices are on its ordered cell's axes, and its (100) is the (11-20) face of its parent wurtzite"], "other_endings": ["in the same DFT with InGaN₂ ending in In₂N₂, Ga₂N₂ at 1.7 Å, which ranks 0.07 J/m² behind: electron barrier 0.02 eV, hole barrier 1.57 eV, dipole +0.99 eV and work of separation 1.85 J/m² (its joined cell's furthest atom, of In, moved 1.26 Å; less sure, for charge in r²SCAN's own bands and a rearranged joined cell)", "another pair of endings ties with the first, in this ranking or in the potential's alone, so its values could have come first"], "bonding": "shortest distance across 1.66 Å (P–N, the film's atom first); contacts within 1.17 times their covalent radii and 0.7 Å of both atoms' shortest: P–N 3.1 per nm² at 1.66–1.68 Å, P–Ga 3.1 per nm² at 2.31–2.39 Å, Mo–N 1.6 per nm² at 2.47 Å, Mo–Ga 3.1 per nm² at 2.73–2.90 Å", "structure": {"cell_A": [[0.0, 5.848, 0.0], [-10.899, 0.0, 0.0], [0.0, 0.0, 51.84]], "symbols": "In In N N Ga Ga N N In In N N Ga Ga N N In In N N Ga Ga N N In In N N Ga Ga N N In In N N Ga Ga N N In In N N Ga Ga N N In In N N Ga Ga N N In In N N Ga Ga N N In In N N Ga Ga N N In In N N Ga Ga N N In In N N Ga Ga N N In In N N Ga Ga N N In In N N Ga Ga N N In In N N Ga Ga N N P Mo P P Mo P P Mo P P Mo P P Mo P P Mo P P Mo P P Mo P P Mo P P Mo P P Mo P P Mo P P Mo P P Mo P P Mo P P Mo P P Mo P P Mo P P Mo P P Mo P P Mo P P Mo P P Mo P P Mo P", "substrate_atoms": 112, "positions_from_the_learned_potential_A": [[-5.34, 4.96, 6.69], [-2.61, 0.89, 6.69], [-3.28, 4.76, 6.58], [-0.56, 1.09, 6.58], [-2.72, 3.87, 8.2], [-5.45, 1.98, 8.2], [-0.78, 3.75, 8.19], [-3.5, 2.1, 8.19], [-5.45, 4.83, 9.9], [-2.72, 1.01, 9.9], [-3.27, 4.77, 9.9], [-0.55, 1.08, 9.9], [-2.72, 3.86, 11.56], [-5.44, 1.99, 11.56], [-0.77, 3.76, 11.56], [-3.5, 2.09, 11.56], [-5.45, 4.84, 13.23], [-2.72, 1.01, 13.23], [-3.28, 4.77, 13.23], [-0.55, 1.08, 13.23], [-2.72, 3.86, 14.9], [-5.44, 1.99, 14.9], [-0.77, 3.76, 14.9], [-3.5, 2.09, 14.9], [-5.45, 4.84, 16.57], [-2.72, 1.01, 16.57], [-3.28, 4.77, 16.57], [-0.55, 1.08, 16.57], [-2.72, 3.86, 18.24], [-5.44, 1.99, 18.24], [-0.77, 3.76, 18.24], [-3.5, 2.09, 18.24], [-5.45, 4.84, 19.91], [-2.72, 1.01, 19.91], [-3.28, 4.77, 19.91], [-0.55, 1.08, 19.91], [-2.72, 3.86, 21.58], [-5.44, 1.99, 21.58], [-0.77, 3.76, 21.58], [-3.5, 2.09, 21.58], [-5.45, 4.84, 23.25], [-2.72, 1.01, 23.25], [-3.28, 4.77, 23.25], [-0.55, 1.08, 23.25], [-2.72, 3.88, 24.9], [-5.44, 2.01, 24.85], [-0.78, 3.74, 24.95], [-3.49, 2.1, 24.96], [-5.52, 4.88, 26.68], [-2.66, 1.07, 26.62], [-3.32, 4.88, 26.52], [-0.51, 1.01, 26.6], [-2.85, 4.14, 28.19], [-5.56, 2.07, 27.9], [-0.83, 3.57, 28.22], [-3.61, 2.22, 28.2], [-10.79, 4.96, 6.69], [-8.06, 0.89, 6.69], [-8.73, 4.76, 6.58], [-6.01, 1.09, 6.58], [-8.17, 3.87, 8.2], [-10.9, 1.98, 8.2], [-6.23, 3.75, 8.19], [-8.95, 2.1, 8.19], [-10.9, 4.83, 9.9], [-8.17, 1.01, 9.9], [-8.72, 4.77, 9.9], [-6.0, 1.08, 9.9], [-8.17, 3.86, 11.56], [-10.89, 1.99, 11.56], [-6.22, 3.76, 11.56], [-8.95, 2.09, 11.56], [-10.9, 4.84, 13.23], [-8.17, 1.01, 13.23], [-8.73, 4.77, 13.23], [-6.0, 1.08, 13.23], [-8.17, 3.86, 14.9], [-10.89, 1.99, 14.9], [-6.22, 3.76, 14.9], [-8.95, 2.09, 14.9], [-10.9, 4.84, 16.57], [-8.17, 1.01, 16.57], [-8.73, 4.77, 16.57], [-6.0, 1.08, 16.57], [-8.17, 3.86, 18.24], [-10.89, 1.99, 18.24], [-6.22, 3.76, 18.24], [-8.95, 2.09, 18.24], [-10.9, 4.84, 19.91], [-8.17, 1.01, 19.91], [-8.73, 4.77, 19.91], [-6.0, 1.08, 19.91], [-8.17, 3.86, 21.58], [-10.89, 1.99, 21.58], [-6.22, 3.76, 21.58], [-8.95, 2.09, 21.58], [-10.9, 4.84, 23.25], [-8.17, 1.01, 23.25], [-8.73, 4.77, 23.25], [-6.0, 1.08, 23.25], [-8.15, 3.85, 24.87], [-10.88, 1.97, 24.91], [-6.2, 3.78, 24.96], [-8.94, 2.07, 24.97], [-10.86, 4.76, 26.61], [-8.25, 1.01, 26.72], [-8.72, 4.76, 26.5], [-6.09, 1.07, 26.41], [-8.17, 3.83, 28.11], [-10.88, 1.7, 28.37], [-6.26, 3.77, 28.4], [-8.96, 2.12, 28.49], [-2.25, 0.35, 45.26], [-4.33, 0.88, 43.94], [-1.27, 4.77, 43.88], [-2.65, 1.11, 42.2], [-2.97, 4.55, 41.97], [-0.84, 3.95, 40.79], [-3.55, 5.38, 39.66], [-2.97, 1.63, 38.49], [-2.64, 4.04, 38.22], [-1.28, 1.85, 36.66], [-1.61, 5.28, 36.39], [-2.18, 3.19, 35.21], [-2.19, 0.28, 34.09], [-4.32, 0.88, 32.91], [-1.26, 4.75, 32.7], [-2.56, 1.01, 31.04], [-0.23, 0.21, 30.89], [-0.82, 4.05, 29.8], [-10.42, 1.82, 45.26], [-1.6, 2.34, 43.94], [-9.45, 0.38, 43.88], [-10.83, 2.58, 42.2], [-0.25, 0.16, 41.97], [-9.01, 5.41, 40.79], [-0.82, 0.99, 39.66], [-0.25, 3.09, 38.49], [-10.81, 5.5, 38.22], [-9.45, 3.31, 36.66], [-9.79, 0.9, 36.39], [-10.36, 4.65, 35.21], [-10.36, 1.73, 34.09], [-1.61, 2.36, 32.9], [-9.42, 0.39, 32.66], [-10.79, 2.56, 31.09], [-8.43, 1.6, 30.79], [-9.06, 5.34, 29.74], [-7.7, 3.28, 45.26], [-9.78, 3.81, 43.94], [-6.72, 1.85, 43.88], [-8.1, 4.04, 42.2], [-8.42, 1.62, 41.97], [-6.28, 1.02, 40.79], [-8.99, 2.46, 39.66], [-8.42, 4.55, 38.49], [-8.09, 1.11, 38.22], [-6.73, 4.77, 36.66], [-7.06, 2.36, 36.39], [-7.63, 0.26, 35.21], [-7.62, 3.19, 34.09], [-9.78, 3.81, 32.93], [-6.74, 1.84, 32.63], [-8.1, 4.01, 31.14], [-5.72, 3.08, 30.85], [-6.34, 0.93, 29.75], [-4.97, 4.74, 45.26], [-7.05, 5.27, 43.94], [-4.0, 3.31, 43.88], [-5.38, 5.5, 42.2], [-5.7, 3.09, 41.97], [-3.56, 2.48, 40.79], [-6.27, 3.92, 39.66], [-5.7, 0.16, 38.49], [-5.36, 2.58, 38.22], [-4.0, 0.39, 36.66], [-4.34, 3.82, 36.39], [-4.91, 1.73, 35.21], [-4.92, 4.66, 34.1], [-7.05, 5.29, 32.92], [-4.05, 3.27, 32.67], [-5.28, 5.45, 31.05], [-2.95, 4.5, 30.9], [-3.63, 2.42, 29.86]], "relaxed_positions_A": [[-5.34, 4.96, 6.69], [-2.61, 0.89, 6.69], [-3.28, 4.76, 6.58], [-0.56, 1.09, 6.58], [-2.72, 3.87, 8.2], [-5.45, 1.98, 8.2], [-0.78, 3.75, 8.19], [-3.5, 2.1, 8.19], [-5.45, 4.83, 9.9], [-2.72, 1.01, 9.9], [-3.27, 4.77, 9.9], [-0.55, 1.08, 9.9], [-2.72, 3.86, 11.56], [-5.44, 1.99, 11.56], [-0.77, 3.76, 11.56], [-3.5, 2.09, 11.56], [-5.45, 4.84, 13.23], [-2.72, 1.01, 13.23], [-3.28, 4.77, 13.23], [-0.55, 1.08, 13.23], [-2.72, 3.86, 14.9], [-5.44, 1.99, 14.9], [-0.77, 3.76, 14.9], [-3.5, 2.09, 14.9], [-5.45, 4.84, 16.57], [-2.72, 1.01, 16.57], [-3.28, 4.77, 16.57], [-0.55, 1.08, 16.57], [-2.72, 3.86, 18.24], [-5.44, 1.99, 18.24], [-0.77, 3.76, 18.24], [-3.5, 2.09, 18.24], [-5.45, 4.84, 19.91], [-2.72, 1.01, 19.91], [-3.28, 4.77, 19.91], [-0.55, 1.08, 19.91], [-2.72, 3.86, 21.58], [-5.44, 1.99, 21.58], [-0.77, 3.76, 21.58], [-3.5, 2.09, 21.58], [-5.45, 4.84, 23.25], [-2.72, 1.01, 23.25], [-3.28, 4.77, 23.25], [-0.55, 1.08, 23.25], [-2.72, 3.87, 24.9], [-5.44, 2.01, 24.85], [-0.78, 3.74, 24.94], [-3.49, 2.1, 24.95], [-5.52, 4.88, 26.7], [-2.66, 1.07, 26.64], [-3.33, 4.88, 26.49], [-0.52, 1.0, 26.58], [-2.86, 4.16, 28.19], [-5.57, 2.06, 27.91], [-0.86, 3.57, 28.22], [-3.62, 2.23, 28.2], [-10.79, 4.96, 6.69], [-8.06, 0.89, 6.69], [-8.73, 4.76, 6.58], [-6.01, 1.09, 6.58], [-8.17, 3.87, 8.2], [-10.9, 1.98, 8.2], [-6.23, 3.75, 8.19], [-8.95, 2.1, 8.19], [-10.9, 4.83, 9.9], [-8.17, 1.01, 9.9], [-8.72, 4.77, 9.9], [-6.0, 1.08, 9.9], [-8.17, 3.86, 11.56], [-10.89, 1.99, 11.56], [-6.22, 3.76, 11.56], [-8.95, 2.09, 11.56], [-10.9, 4.84, 13.23], [-8.17, 1.01, 13.23], [-8.73, 4.77, 13.23], [-6.0, 1.08, 13.23], [-8.17, 3.86, 14.9], [-10.89, 1.99, 14.9], [-6.22, 3.76, 14.9], [-8.95, 2.09, 14.9], [-10.9, 4.84, 16.57], [-8.17, 1.01, 16.57], [-8.73, 4.77, 16.57], [-6.0, 1.08, 16.57], [-8.17, 3.86, 18.24], [-10.89, 1.99, 18.24], [-6.22, 3.76, 18.24], [-8.95, 2.09, 18.24], [-10.9, 4.84, 19.91], [-8.17, 1.01, 19.91], [-8.73, 4.77, 19.91], [-6.0, 1.08, 19.91], [-8.17, 3.86, 21.58], [-10.89, 1.99, 21.58], [-6.22, 3.76, 21.58], [-8.95, 2.09, 21.58], [-10.9, 4.84, 23.25], [-8.17, 1.01, 23.25], [-8.73, 4.77, 23.25], [-6.0, 1.08, 23.25], [-8.15, 3.85, 24.88], [-10.88, 1.97, 24.92], [-6.2, 3.78, 24.95], [-8.94, 2.07, 24.96], [-10.87, 4.75, 26.63], [-8.26, 1.02, 26.72], [-8.73, 4.77, 26.49], [-6.09, 1.06, 26.4], [-8.19, 3.83, 28.11], [-10.9, 1.68, 28.39], [-6.29, 3.76, 28.39], [-8.97, 2.12, 28.47], [-2.24, 0.35, 45.28], [-4.32, 0.88, 43.97], [-1.26, 4.77, 43.91], [-2.64, 1.11, 42.23], [-2.96, 4.54, 42.0], [-0.82, 3.94, 40.81], [-3.54, 5.38, 39.69], [-2.96, 1.62, 38.52], [-2.63, 4.03, 38.24], [-1.27, 1.84, 36.68], [-1.6, 5.28, 36.41], [-2.17, 3.18, 35.24], [-2.18, 0.27, 34.11], [-4.31, 0.87, 32.92], [-1.26, 4.76, 32.68], [-2.58, 1.03, 31.09], [-0.21, 0.22, 30.88], [-0.82, 4.05, 29.81], [-10.41, 1.81, 45.28], [-1.59, 2.34, 43.97], [-9.44, 0.38, 43.91], [-10.82, 2.57, 42.23], [-0.24, 0.16, 42.0], [-9.0, 5.4, 40.81], [-0.81, 0.99, 39.69], [-0.24, 3.08, 38.52], [-10.8, 5.5, 38.24], [-9.44, 3.3, 36.68], [-9.78, 0.89, 36.41], [-10.35, 4.65, 35.24], [-10.35, 1.73, 34.12], [-1.6, 2.35, 32.91], [-9.43, 0.4, 32.67], [-10.8, 2.58, 31.1], [-8.4, 1.59, 30.82], [-9.04, 5.33, 29.77], [-7.69, 3.27, 45.28], [-9.77, 3.8, 43.97], [-6.71, 1.84, 43.91], [-8.09, 4.03, 42.23], [-8.41, 1.62, 42.0], [-6.27, 1.02, 40.81], [-8.98, 2.45, 39.69], [-8.41, 4.55, 38.52], [-8.08, 1.11, 38.24], [-6.72, 4.77, 36.68], [-7.05, 2.35, 36.41], [-7.62, 0.26, 35.24], [-7.61, 3.2, 34.12], [-9.77, 3.81, 32.95], [-6.75, 1.84, 32.65], [-8.1, 4.0, 31.18], [-5.7, 3.08, 30.86], [-6.33, 0.93, 29.78], [-4.96, 4.74, 45.28], [-7.04, 5.26, 43.97], [-3.99, 3.3, 43.91], [-5.37, 5.5, 42.23], [-5.69, 3.08, 42.0], [-3.55, 2.48, 40.81], [-6.26, 3.91, 39.69], [-5.69, 0.16, 38.52], [-5.35, 2.57, 38.24], [-3.99, 0.38, 36.68], [-4.33, 3.82, 36.41], [-4.9, 1.72, 35.24], [-4.9, 4.66, 34.12], [-7.04, 5.28, 32.94], [-4.04, 3.28, 32.68], [-5.28, 5.46, 31.08], [-2.94, 4.51, 30.89], [-3.62, 2.41, 29.87]], "largest_force_eV_per_A": 0.041}, "notes_on_the_results": {"known_limit": "Under InGaN₂(100), the ordered cell's planes have unlike shares of its two mixed elements, where a random alloy's are alike. So the bare levels and the values there belong to that ordering and ending, and needn't be the alloy's. Against measurements of liquid metals on crystals with a gap, this method's works of separation did worse than predicting no change. They are those of ideal, clean faces, and can be many times the measured ones, above all on diamond, SiC and nitrides.", "warnings": ["The Fermi level has reached r²SCAN's own conduction band, whose carriers hold it back, so the barriers are less sure. The edges are read just behind the relaxed atoms.", "A negative barrier's size isn't reliable, since the edges were corrected after the charge had settled, and the k-mesh misses the band's extremum. It means that there is little or no barrier, and that the other is about the gap."]}, "run_times": ["structure search with the learned potential PET-MAD and D3 (184 atoms): 334 s on 16 vCPUs (AMD EPYC).", "r²SCAN+rVV10 potentials and edges of a bulk crystal in our DFT code (8 atoms): 4 s on 16 vCPUs (AMD EPYC).", "HSE06 band edges of a bulk crystal in our DFT code (8 atoms): 22 s on 16 vCPUs (AMD EPYC).", "r²SCAN+rVV10 relaxation of a slab in our DFT code, 5 runs (72 to 184 atoms): 91 to 1,208 s each on 16 vCPUs (AMD EPYC, Intel Xeon).", "r²SCAN+rVV10 single point of a slab in our DFT code, 2 runs (184 atoms): 275 to 431 s each on 60 vCPUs (AMD EPYC, Intel Xeon).", "r²SCAN+rVV10 single point of a slab in our DFT code, 3 runs (72 to 112 atoms): 75 to 609 s each on 16 vCPUs (AMD EPYC, Intel Xeon)."]}